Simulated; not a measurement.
{"series": "Selective deposition: each precursor on a layer of hexyne [3-hexyne] on amorphous MoO₃ with 4.1 OH per nm² (a model of molybdenum's native oxide)", "what_changes": "the precursor", "about": "These values are gathered from the members' own records, and the series may have further members that aren't given here. A pair of members is compared in the methods that have both. The methods disagree on it if two put it in opposite orders, each by more than any stated margin, and it's otherwise too close to tell if one is within that margin. Signs are counted likewise. A percentage is null where the mean size is within the margin. Agreement between methods doesn't show that they're right.", "quantities": [{"quantity": "the whole precursor's adsorption energy on the full layer, in eV", "methods_and_checks": ["Plane-wave PAW DFT on slabs in the DFT code. Learned potentials proposed the structures, r²SCAN+rVV10 converged them, and any other method is a single point on those. Energies have no zero-point terms. Each member has the fastest of its searched reactions, by transition-state theory at 250 °C and 10 Pa, so the sort can change along the series. A product can fall back until its by-product leaves, or until a further step uses it up, which is assumed to take a second. An H atom that splits off an arriving molecule on a metal is assumed not to return. The layer is one packing in a small periodic cell, on an ideal slab, and a missing molecule repeats in every cell. A real layer has a range of gaps, and boundaries and dirt, and can spread aside to make room. A co-reactant can also change it, as by hydrolysing a silane's remaining ligands. So these numbers don't say whether a real film grows. No barrier in a layer has been checked against a measurement. Forty cases on layers were searched again, from another seed and with twice the effort. In r²SCAN+rVV10, 76 bound states moved by 0.06 eV on average (5% of the binding), and three were lower by 0.2 to 0.9 eV. 126 reactions' tops moved by 0.15 eV (13% of their mean distance from the gas's level): 12 were lower by 0.2 to 1.3 eV, and 14 higher by 0.2 to 1.0. So the fastest rate at 250 °C moved over a hundredfold on 17 of 75 faces. Both searches share their potentials and their rules for sites, and can miss the same path. These are calculated steps on ideal slabs, and no forecast of whether or where a film grows, even where the methods agree. A rule that we built on such steps called 22 of 50 published cases of selective deposition rightly (44%), where always saying “no selectivity” gets 25."], "members": [{"member": "Hf(NMe₂)₄ [tetrakis(dimethylamido)hafnium]", "r²SCAN+rVV10": -0.66, "rev-vdW-DF2": -0.54, "optB88-vdW": -0.89, "HSE06-D3(BJ)": -0.68}, {"member": "MoCl₅ [molybdenum pentachloride]", "r²SCAN+rVV10": -0.87, "rev-vdW-DF2": -0.64, "optB88-vdW": -0.95, "HSE06-D3(BJ)": -0.68}, {"member": "MoO₂Cl₂ [dichlorodioxomolybdenum]", "r²SCAN+rVV10": -0.73, "rev-vdW-DF2": -0.57, "optB88-vdW": -0.78, "HSE06-D3(BJ)": -0.73}, {"member": "Ru(tmm)(CO)₃ [tricarbonyl(trimethylenemethane)ruthenium]", "r²SCAN+rVV10": -0.54, "rev-vdW-DF2": -0.47, "optB88-vdW": -0.71, "HSE06-D3(BJ)": -0.56}]}, {"quantity": "the whole precursor's adsorption energy on the layer with one molecule missing, in eV", "methods_and_checks": ["Plane-wave PAW DFT on slabs in the DFT code. Learned potentials proposed the structures, r²SCAN+rVV10 converged them, and any other method is a single point on those. Energies have no zero-point terms. Each member has the fastest of its searched reactions, by transition-state theory at 250 °C and 10 Pa, so the sort can change along the series. A product can fall back until its by-product leaves, or until a further step uses it up, which is assumed to take a second. An H atom that splits off an arriving molecule on a metal is assumed not to return. The layer is one packing in a small periodic cell, on an ideal slab, and a missing molecule repeats in every cell. A real layer has a range of gaps, and boundaries and dirt, and can spread aside to make room. A co-reactant can also change it, as by hydrolysing a silane's remaining ligands. So these numbers don't say whether a real film grows. No barrier in a layer has been checked against a measurement. Forty cases on layers were searched again, from another seed and with twice the effort. In r²SCAN+rVV10, 76 bound states moved by 0.06 eV on average (5% of the binding), and three were lower by 0.2 to 0.9 eV. 126 reactions' tops moved by 0.15 eV (13% of their mean distance from the gas's level): 12 were lower by 0.2 to 1.3 eV, and 14 higher by 0.2 to 1.0. So the fastest rate at 250 °C moved over a hundredfold on 17 of 75 faces. Both searches share their potentials and their rules for sites, and can miss the same path. These are calculated steps on ideal slabs, and no forecast of whether or where a film grows, even where the methods agree. A rule that we built on such steps called 22 of 50 published cases of selective deposition rightly (44%), where always saying “no selectivity” gets 25."], "members": [{"member": "Hf(NMe₂)₄ [tetrakis(dimethylamido)hafnium]", "r²SCAN+rVV10": -1.08, "rev-vdW-DF2": -0.94, "optB88-vdW": -1.41, "HSE06-D3(BJ)": -0.91}, {"member": "MoCl₅ [molybdenum pentachloride]", "r²SCAN+rVV10": -0.91, "rev-vdW-DF2": -0.73, "optB88-vdW": -1.05, "HSE06-D3(BJ)": -0.53}, {"member": "MoO₂Cl₂ [dichlorodioxomolybdenum]", "r²SCAN+rVV10": -0.72, "rev-vdW-DF2": -0.56, "optB88-vdW": -0.77, "HSE06-D3(BJ)": -0.78}, {"member": "Ru(tmm)(CO)₃ [tricarbonyl(trimethylenemethane)ruthenium]", "r²SCAN+rVV10": -0.79, "rev-vdW-DF2": -0.71, "optB88-vdW": -1.05, "HSE06-D3(BJ)": -0.82}]}, {"quantity": "the energy of the fastest reaction's top on the layer with one molecule missing, from the reactants, in eV", "methods_and_checks": ["Plane-wave PAW DFT on slabs in the DFT code. Learned potentials proposed the structures, r²SCAN+rVV10 converged them, and any other method is a single point on those. Energies have no zero-point terms. Each member has the fastest of its searched reactions, by transition-state theory at 250 °C and 10 Pa, so the sort can change along the series. A product can fall back until its by-product leaves, or until a further step uses it up, which is assumed to take a second. An H atom that splits off an arriving molecule on a metal is assumed not to return. The layer is one packing in a small periodic cell, on an ideal slab, and a missing molecule repeats in every cell. A real layer has a range of gaps, and boundaries and dirt, and can spread aside to make room. A co-reactant can also change it, as by hydrolysing a silane's remaining ligands. So these numbers don't say whether a real film grows. No barrier in a layer has been checked against a measurement. Forty cases on layers were searched again, from another seed and with twice the effort. In r²SCAN+rVV10, 76 bound states moved by 0.06 eV on average (5% of the binding), and three were lower by 0.2 to 0.9 eV. 126 reactions' tops moved by 0.15 eV (13% of their mean distance from the gas's level): 12 were lower by 0.2 to 1.3 eV, and 14 higher by 0.2 to 1.0. So the fastest rate at 250 °C moved over a hundredfold on 17 of 75 faces. Both searches share their potentials and their rules for sites, and can miss the same path. These are calculated steps on ideal slabs, and no forecast of whether or where a film grows, even where the methods agree. A rule that we built on such steps called 22 of 50 published cases of selective deposition rightly (44%), where always saying “no selectivity” gets 25."], "members": [{"member": "Hf(NMe₂)₄ [tetrakis(dimethylamido)hafnium]", "note": "O–H* + Hf(NMe₂)₄ → O–Hf(NMe₂)₃* + HNMe₂. Its top is a constrained structure, and no saddle.", "r²SCAN+rVV10": -1.28, "rev-vdW-DF2": -1.09, "optB88-vdW": -1.51, "HSE06-D3(BJ)": -1.02}, {"member": "MoCl₅ [molybdenum pentachloride]", "note": "O–H* + MoCl₅ → O–MoCl₄* + HCl. Its top is a constrained structure, and no saddle. Its products apart lie higher still.", "r²SCAN+rVV10": -0.48, "rev-vdW-DF2": -0.34, "optB88-vdW": -0.64, "HSE06-D3(BJ)": 0.05}, {"member": "MoO₂Cl₂ [dichlorodioxomolybdenum]", "note": "O–H* + MoO₂Cl₂ → O–MoO₂Cl* + HCl. Its top is a constrained structure, and no saddle. Its products apart lie higher still.", "r²SCAN+rVV10": 0.0, "rev-vdW-DF2": 0.16, "optB88-vdW": -0.05, "HSE06-D3(BJ)": 0.21}, {"member": "Ru(tmm)(CO)₃ [tricarbonyl(trimethylenemethane)ruthenium]", "note": "O–H* + Ru(tmm)(CO)₃ → O–Ru(CO)₃(tmm·H)*. Somewhere on its path other bonds changed too, or an inhibitor was pushed up.", "r²SCAN+rVV10": 0.95, "rev-vdW-DF2": 0.95, "optB88-vdW": 0.7, "HSE06-D3(BJ)": 0.95}]}, {"quantity": "the energy of the fastest reaction's top on the full layer, from the reactants, in eV", "methods_and_checks": ["Plane-wave PAW DFT on slabs in the DFT code. Learned potentials proposed the structures, r²SCAN+rVV10 converged them, and any other method is a single point on those. Energies have no zero-point terms. Each member has the fastest of its searched reactions, by transition-state theory at 250 °C and 10 Pa, so the sort can change along the series. A product can fall back until its by-product leaves, or until a further step uses it up, which is assumed to take a second. An H atom that splits off an arriving molecule on a metal is assumed not to return. The layer is one packing in a small periodic cell, on an ideal slab, and a missing molecule repeats in every cell. A real layer has a range of gaps, and boundaries and dirt, and can spread aside to make room. A co-reactant can also change it, as by hydrolysing a silane's remaining ligands. So these numbers don't say whether a real film grows. No barrier in a layer has been checked against a measurement. Forty cases on layers were searched again, from another seed and with twice the effort. In r²SCAN+rVV10, 76 bound states moved by 0.06 eV on average (5% of the binding), and three were lower by 0.2 to 0.9 eV. 126 reactions' tops moved by 0.15 eV (13% of their mean distance from the gas's level): 12 were lower by 0.2 to 1.3 eV, and 14 higher by 0.2 to 1.0. So the fastest rate at 250 °C moved over a hundredfold on 17 of 75 faces. Both searches share their potentials and their rules for sites, and can miss the same path. These are calculated steps on ideal slabs, and no forecast of whether or where a film grows, even where the methods agree. A rule that we built on such steps called 22 of 50 published cases of selective deposition rightly (44%), where always saying “no selectivity” gets 25."], "members": [{"member": "MoCl₅ [molybdenum pentachloride]", "note": "MoCl₅ → MoCl₄* + Cl*. Its product has a MoOCl₄ with no bond to the face or the layer. Whether that would stay wasn't calculated.", "r²SCAN+rVV10": -0.95, "rev-vdW-DF2": -0.77, "optB88-vdW": -1.07, "HSE06-D3(BJ)": -0.9}, {"member": "MoO₂Cl₂ [dichlorodioxomolybdenum]", "note": "O–H* + MoO₂Cl₂ → O–MoO₂Cl* + HCl. Its top is a constrained structure, and no saddle. Its products apart lie higher still.", "r²SCAN+rVV10": 0.13, "rev-vdW-DF2": 0.25, "optB88-vdW": 0.03, "HSE06-D3(BJ)": 0.35}, {"member": "Ru(tmm)(CO)₃ [tricarbonyl(trimethylenemethane)ruthenium]", "note": "Ru(tmm)(CO)₃ → Ru(tmm)(CO)₂* + CO.", "r²SCAN+rVV10": 1.41, "rev-vdW-DF2": 1.55, "optB88-vdW": 1.16, "HSE06-D3(BJ)": 1.57}]}]}